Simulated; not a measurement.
{"series": "Adsorption of the hydrides of Si, P, S and Cl on bare hexagonal La₂O₃(0001), beyond DFT", "what_changes": "the element", "about": "These values are gathered from the members' own records, and the series may have further members that aren't given here. A pair of members is compared in the methods that have both. The methods disagree on it if two put it in opposite orders, each by more than any stated margin, and it's otherwise too close to tell if one is within that margin. Signs are counted likewise. A percentage is null where the mean size is within the margin. Agreement between methods doesn't show that they're right.", "quantities": [{"quantity": "adsorption energy, in eV", "methods_and_checks": ["Plane-wave PAW DFT, with one adsorbate in a periodic slab's cell. A learned potential proposed the poses, r²SCAN+rVV10 relaxed the best, and the other functionals took its lowest structure, which they relaxed again on metals and left as it was elsewhere, so another form may be lower in them. Each value is for the lowest structure found in which the adsorbate stays whole, counted from the clean slab and the free adsorbate, and is negative for binding. A member that reacted in every start, or in effect in its lowest structure, is missing. Reactions weren't searched for and no barrier was calculated, so a member with no remark on a lower product may be only metastable too. Members can also differ in their cell, as each one's coverage shows, and unlike surfaces in their slab's thickness and in how fully they're ended. The methods beyond DFT are single points on r²SCAN+rVV10's structures. The RPA takes the whole slab and PBEsol's orbitals, and rSE adds renormalised single excitations. A CCSD(T)-corrected value is RPA+rSE's on the slab, or failing that r²SCAN+rVV10's, plus CCSD(T)'s difference from it on a capped cluster."], "members": [{"member": "SiH4", "note": "0.8 per nm²; Si bonded to the surface's O at 1.81 Å; in r²SCAN+rVV10 its class is unchecked against measurements; in RPA+rSE its class is unchecked against measurements", "RPA+rSE": -0.41, "RPA": -0.37, "r²SCAN+rVV10": -0.57, "rev-vdW-DF2": -0.35, "RPBE-D3": -0.16, "HSE06-D3": -0.8, "ωB97M-V": -0.56}, {"member": "H2S", "note": "0.8 per nm²; S bonded to the surface's La at 3.30 Å, hydrogen-bonded; the search also met a lower product of a reaction, at -1.29 eV in r²SCAN+rVV10; in r²SCAN+rVV10 its class is unchecked against measurements; in RPA+rSE its class is unchecked against measurements", "RPA+rSE": -0.39, "RPA": -0.3, "r²SCAN+rVV10": -0.45, "rev-vdW-DF2": -0.37, "RPBE-D3": -0.36, "HSE06-D3": -0.54, "ωB97M-V": -0.38}, {"member": "HCl", "note": "0.8 per nm²; Cl bonded to the surface's La at 3.22 Å; the search also met a lower product of a reaction, at -1.96 eV in r²SCAN+rVV10; in r²SCAN+rVV10 its class is unchecked against measurements; in RPA+rSE its class is unchecked against measurements", "RPA+rSE": -0.26, "RPA": -0.2, "r²SCAN+rVV10": -0.27, "rev-vdW-DF2": -0.22, "RPBE-D3": -0.16, "HSE06-D3": -0.31, "ωB97M-V": -0.27}], "agreement": {"margin": 0.05, "all methods": {"on_each_member's_sign": {"agree": 3, "disagree": 0}, "on_each_pair's_order": {"agree": 1, "disagree": 1, "too_close_to_tell": 1}}, "RPA against RPA+rSE": {"on_each_member's_sign": {"agree": 3, "disagree": 0}, "on_each_pair's_order": {"agree": 2, "disagree": 0, "too_close_to_tell": 1}, "mean_difference": 0.0633, "mean_absolute_difference_as_percent_of_the_mean_size": 17.9, "mean_absolute_difference_in_changes_between_members_as_percent_of_their_mean_size": 33.3}, "r²SCAN+rVV10 against RPA+rSE": {"on_each_member's_sign": {"agree": 3, "disagree": 0}, "on_each_pair's_order": {"agree": 2, "disagree": 0, "too_close_to_tell": 1}, "mean_difference": -0.0767, "mean_absolute_difference_as_percent_of_the_mean_size": 21.7, "mean_absolute_difference_in_changes_between_members_as_percent_of_their_mean_size": 100.0}, "rev-vdW-DF2 against RPA+rSE": {"on_each_member's_sign": {"agree": 3, "disagree": 0}, "on_each_pair's_order": {"agree": 2, "disagree": 0, "too_close_to_tell": 1}, "mean_difference": 0.04, "mean_absolute_difference_as_percent_of_the_mean_size": 11.3, "mean_absolute_difference_in_changes_between_members_as_percent_of_their_mean_size": 26.7}, "RPBE-D3 against RPA+rSE": {"on_each_member's_sign": {"agree": 3, "disagree": 0}, "on_each_pair's_order": {"agree": 1, "disagree": 0, "too_close_to_tell": 2}, "mean_difference": 0.127, "mean_absolute_difference_as_percent_of_the_mean_size": 35.8, "mean_absolute_difference_in_changes_between_members_as_percent_of_their_mean_size": 146.7}, "HSE06-D3 against RPA+rSE": {"on_each_member's_sign": {"agree": 3, "disagree": 0}, "on_each_pair's_order": {"agree": 2, "disagree": 0, "too_close_to_tell": 1}, "mean_difference": -0.197, "mean_absolute_difference_as_percent_of_the_mean_size": 55.7, "mean_absolute_difference_in_changes_between_members_as_percent_of_their_mean_size": 226.7}, "ωB97M-V against RPA+rSE": {"on_each_member's_sign": {"agree": 3, "disagree": 0}, "on_each_pair's_order": {"agree": 2, "disagree": 0, "too_close_to_tell": 1}, "mean_difference": -0.05, "mean_absolute_difference_as_percent_of_the_mean_size": 16.0, "mean_absolute_difference_in_changes_between_members_as_percent_of_their_mean_size": 106.7}}}]}